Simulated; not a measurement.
{"formula": "Sr2V2O7", "space_group": "Cmc2_1", "property": "orbital make-up of the electronic states", "method": {"name": "r²SCAN, with Löwdin's projections of the states", "program": "our DFT code", "known_error": "In our tests on 61 crystals, our DFT code and VASP agreed within 0.05 eV on a centre and 1 point on a share nine times in ten, but another choice of orbitals often changes a share by 10 to 60% of itself, and typically moves a centre by 0.1 eV, or by 0.3 for an early metal's d and 0.7 for a metal's p."}, "notes": ["Our DFT code projects the states on free atoms' orbitals, made orthogonal by Löwdin's method, and our own script averages over energy, so counts and shares are approximate.", "A shell's centre is the mean energy of the middle 80% of its filled states, over all its element's atoms, and its marks are the means around their 10% and 90% points. Its count includes its share of the bonds, so a formally empty shell has one too.", "What a shell has below the lowest energy that is counted, as in the 2s bands of N, O and F, is left out, so its count can be short.", "Energies are from the valence-band top, and states are counted down to −12 eV. A shell may have gaps between its marks, so its centre is a mean and needn't be a level. Weight in a distant band can pull a mark far out, and the centre too.", "The shares of the highest filled and the lowest empty state are means over any states that are degenerate with them. Those within 0.3 eV can differ, since a flatter band nearby can outweigh that state.", "The rest of the states lies in shells that aren't named, such as most elements' outer s, or in no orbital, as between the atoms. Most metals' empty p shells aren't projected on, so their neighbours' counts and shares take in part of that weight.", "The empty d shell of Sr is projected on for the shares, and not for the counts.", "The d shell of Sr is wide enough to take in part of the neighbours' states, so its weight in the filled states can be too high.", "The remaining notes are on the crystal's structure and ground state.", "The gap in r²SCAN is typically 20 to 30% too narrow, by our tests."], "caution": "The crystal's structure or ground state is in some doubt; see the notes after the results.", "structure": {"cell": {"a": 3.704, "b": 25.647, "c": 5.846}, "sites": [["Sr", "4a", 0, 0.0489, 0], ["Sr", "4a", 0, 0.1983, 0.3707], ["V", "4a", 0, 0.334, 0.4077], ["V", "4a", 0, 0.4333, 0.0029], ["O", "4a", 0, 0.0556, 0.5521], ["O", "4a", 0, 0.1532, 0.9677], ["O", "4a", 0, 0.2843, 0.6091], ["O", "4a", 0, 0.3005, 0.1673], ["O", "4a", 0, 0.3826, 0.8276], ["O", "4a", 0, 0.4047, 0.3032], ["O", "4a", 0, 0.4863, 0.811]], "relaxed_in": "r²SCAN", "starting_structure": "a guess, made by putting other elements into another crystal's structure, and relaxing or resizing it with learned potentials"}, "values": {"filled_shells": {"V 3d": {"electrons_per_atom": 2.9, "centre_eV": -4.22, "lower_mark_eV": -5.0, "upper_mark_eV": -2.7}, "O 2p": {"electrons_per_atom": 4.9, "centre_eV": -2.94, "lower_mark_eV": -4.8, "upper_mark_eV": -1.0}}, "shares_within_0.3_eV_of_the_valence_band_top_percent": {"O 2p": 97, "Sr 4d": 2, "V 3d": 1, "the rest": 1}, "shares_within_0.3_eV_of_the_conduction_band_bottom_percent": {"V 3d": 76, "O 2p": 20, "Sr 4d": 2, "the rest": 2}, "shares_of_the_highest_filled_state_percent": {"O 2p": 98, "Sr 4d": 1, "the rest": 1}, "shares_of_the_lowest_empty_state_percent": {"V 3d": 78, "O 2p": 19, "Sr 4d": 2}}, "ground_state": {"method": "r²SCAN", "program": "our DFT code", "energy_above_hull_meV_per_atom": 92, "magnetic_order": "none"}, "notes_on_the_results": {"notes": ["The remaining notes are on the crystal's structure and ground state.", "The crystal lies 92 meV per atom above another structure of this formula, in space group P4_1."]}, "run_times": {"this_property": ["Our DFT code, r²SCAN single point with density of states, 2 runs (22 atoms, 245 k-points, 2,250-point k-mesh for the density of states): 2.6 to 3.0 min each on 16 vCPUs (AMD EPYC).", "Of these, the runs added for the analysis of the shells (methods run: r²SCAN) used 42 vCPU-minutes.", "Of these, the runs added for the analysis of the band edges (methods run: r²SCAN) used 48 vCPU-minutes.", "A calculation may also rest on runs that weren't added for it."]}}